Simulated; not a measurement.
{"formula": "FrLa3F10", "space_group": "Fm-3m", "property": "effective masses", "method": {"name": "r²SCAN without spin–orbit coupling or phonons, as the bare bands' conductivity masses, averaged over each edge's carriers at 300 K", "program": "The DFT code and BoltzTraP2 26.3.1"}, "notes": ["The distance to the next band is the least at one k-point, among the states within 0.1 eV of the edge.", "A density-of-states mass gives the effective density of states at 300 K, and can lie under the conductivity mass where a band isn't parabolic.", "Spin–orbit coupling on its heavy atoms can change the masses markedly.", "The remaining notes are on the crystal's structure and ground state.", "Nearly all the compounds of Fr from which the hull is built are copies of like elements' compounds, so a missing competing phase is likelier than usual.", "The gap of a halide in r²SCAN is typically 25 to 35% too narrow, by our tests.", "With spin–orbit coupling a gap in r²SCAN is usually too narrow, so it needn't be nearer the real one than the gap without."], "caution": "Some of these results are doubtful; see the notes after them.", "structure": {"cell": {"a": 12.439}, "sites": [["Fr", "8c", 0.25, 0.25, 0.25], ["La", "24e", 0.2602, 0, 0], ["F", "32f", 0.3912, 0.3912, 0.3912], ["F", "48h", 0, 0.1648, 0.1648]], "relaxed_in": "r²SCAN", "starting_structure": "a guess, made by putting other elements into another crystal's structure, with its cell estimated from like compounds, by learned potentials and a fit to DFT's volumes"}, "values": {"electron_mass_mₑ": 5.8, "electron_density_of_states_mass_mₑ": 3.8, "effective_density_of_conduction_states_at_300_K_per_cm3": 1.9e+20, "conduction_bottom_at": "Γ", "distance_to_the_next_conduction_band_eV": 0.18, "hole_mass_mₑ": 14, "hole_density_of_states_mass_mₑ": 17, "effective_density_of_valence_states_at_300_K_per_cm3": 1.8e+21, "valence_top_at": "X", "distance_to_the_next_valence_band_eV": 0.0}, "ground_state": {"method": "r²SCAN", "program": "dft", "energy_above_hull_meV_per_atom": 8, "magnetic_order": "none"}, "notes_on_the_results": {"on_the_method": {"known_error": "We have no test on bands as narrow as its electrons' and holes', whose masses depend strongly on the functional, and whose real carriers often hop as small polarons."}}, "run_times": {"this_property": ["r²SCAN single point with band energies, 2 runs (28 atoms, 3×3×3 k-mesh): 33 s (bands at 10 k-points) and 38 s (bands at 9 k-points) on 4 vCPUs (Intel Xeon).", "r²SCAN single point with band energies, 3 runs (28 atoms, 3×3×3 k-mesh): from 36 s (bands at 63 k-points) to 1.9 min (bands at 320 k-points) on 16 vCPUs (Intel Xeon), summing to 4.2 min.", "BoltzTraP2, band interpolation and Boltzmann transport (28 atoms, 51 bands, 54 irreducible k-points): 14 s on 4 vCPUs (AMD EPYC).", "Together these used 73 vCPU-minutes."]}}